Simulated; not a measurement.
{"formula": "LaCm4N5", "space_group": "I4", "property": "orbital make-up of the electronic states", "method": {"name": "r²SCAN, with Löwdin's projections of the states", "program": "our DFT code", "known_error": "In our tests on 61 crystals, our DFT code and VASP agreed within 0.05 eV on a centre and 1 point on a share nine times in ten, but another choice of orbitals often changes a share by 10 to 60% of itself, and typically moves a centre by 0.1 eV, or by 0.3 for an early metal's d and 0.7 for a metal's p."}, "notes": ["Our DFT code projects the states on free atoms' orbitals, made orthogonal by Löwdin's method, and our own script averages over energy, so counts and shares are approximate.", "A shell's centre is the mean energy of the middle 80% of its filled states, over all its element's atoms, and its marks are the means around their 10% and 90% points. Its count includes its share of the bonds, so a formally empty shell has one too.", "What a shell has below the lowest energy that is counted, as in the 2s bands of N, O and F, is left out, so its count can be short.", "Energies are from the Fermi level, and states are counted down to −12 eV. A shell may have gaps between its marks, so its centre is a mean and needn't be a level. Weight in a distant band can pull a mark far out, and the centre too.", "In reality the 5f states of Cm are much changed by spin–orbit coupling and by correlation, which are left out, so their figures are only a rough guide.", "Densities of states are of both spins, and are converged to about 5%, except beside narrow peaks and in dips. Those at the Fermi level are averaged over about 0.1 eV, so beside a steep edge they take in its tail.", "The rest of the states lies in shells that aren't named, such as most elements' outer s, or in no orbital, as between the atoms. Most metals' empty p shells aren't projected on, so their neighbours' counts and shares take in part of that weight.", "The d shells of La and Cm are wide enough to take in part of the neighbours' states, so their weight in the filled states and at the Fermi level can be too high.", "The f shell of La is empty in the free atom, so its count is mixed in from other states, and its weight in the filled states and at the Fermi level depends much on the projection.", "The remaining notes are on the crystal's structure and ground state.", "Nearly all the compounds of Cm from which the hull is built are copies of like elements' compounds, so a missing competing phase is likelier than usual.", "r²SCAN can choose the wrong magnetic order in a metal."], "caution": "The crystal's structure or ground state is in some doubt; see the notes after the results.", "values": {"filled_shells": {"La 5d": {"electrons_per_atom": 1.4, "centre_eV": -2.63, "lower_mark_eV": -4.2, "upper_mark_eV": -1.2}, "La 4f": {"electrons_per_atom": 0.2, "centre_eV": -2.1, "lower_mark_eV": -3.7, "upper_mark_eV": -0.7}, "Cm 6d": {"electrons_per_atom": 1.5, "centre_eV": -2.63, "lower_mark_eV": -4.1, "upper_mark_eV": -1.3}, "Cm 5f": {"electrons_per_atom": 7.1, "centre_eV": -2.65, "lower_mark_eV": -3.4, "upper_mark_eV": -1.9}, "N 2p": {"electrons_per_atom": 4.0, "centre_eV": -2.56, "lower_mark_eV": -3.9, "upper_mark_eV": -1.3}}, "states_at_the_fermi_level_per_eV_per_atom": 0.031, "mean_states_per_eV_per_atom_in_ranges_from_the_fermi_level": {"−1.5 to 0 eV": 0.33, "−0.3 to 0 eV": 0.068, "0 to 0.3 eV": 0.025, "0 to 1.5 eV": 0.2}, "shares_at_the_fermi_level_percent": {"N 2p": 54, "Cm 5f": 21, "Cm 6d": 14, "La 5d": 4, "La 4f": 3, "the rest": 3}, "states_at_the_fermi_level_per_eV_per_atom_of_its_element": {"La 5d": 0.014, "La 4f": 0.01, "Cm 6d": 0.011, "Cm 5f": 0.017, "N 2p": 0.034}}, "structure": {"cell": {"a": 8.007, "c": 5.173}, "sites": [["La", "2a", 0, 0, 0], ["Cm", "8c", 0.0991, 0.3012, 0.4973], ["N", "2a", 0, 0, 0.5111], ["N", "8c", 0.1025, 0.3075, 0.0333]], "relaxed_in": "r²SCAN", "starting_structure": "a guess, made by putting other elements into another crystal's structure, with its cell estimated from like compounds, by learned potentials and a fit to DFT's volumes"}, "ground_state": {"method": "r²SCAN", "program": "our DFT code", "energy_above_hull_meV_per_atom": 17, "magnetic_order": "ferromagnetic"}, "notes_on_the_results": {"notes": ["Within 1.5 eV of the Fermi level the density of states, per eV and atom and averaged over about 0.1 eV, is highest (1.04) at the lower end of that range. Within 1.5 eV of the Fermi level it is lowest (0.023) at +0.10 eV.", "The remaining notes are on the crystal's structure and ground state.", "The ground state's bands, in r²SCAN, touch or overlap only slightly, and that functional can close a real gap."]}, "run_times": {"this_property": ["Our DFT code, r²SCAN single point with density of states (10 atoms, 8×8×8 k-mesh, 15×15×15 k-mesh for the density of states, spin-polarised): 78 s on 16 vCPUs (AMD EPYC)."]}}